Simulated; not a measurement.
{"subject": "Diffusion of C as an interstitial along the coincidence interface of Al3Sc(111) with Si-terminated 3C-SiC(111)", "series": ["Interstitials diffusing along the coincidence interface of Al3Sc(111) with Si-terminated 3C-SiC(111), in which the moving element changes", "Diffusion of C as an interstitial along interfaces of Al3Sc (L12), in which the liner or cap changes"], "method": "Plane-wave PAW r²SCAN, at a cutoff of 390 eV, with no spin–orbit coupling, zero-point energy, tunnelling or entropy. The periodic cell has 200 sites and one defect, 11.6 Å from its images. Its size is fixed, as are the atoms at its second interface, 14.0 Å away through the Al3Sc and 10.4 Å on the other side. The perfect crystal's cell has 108 sites, and meshes that are about as dense. A learned potential proposed the defect's forms and the hops between them, some of several atoms at once, from 4.5 Å into the Al3Sc, where heights are negative, to 1.0 Å beyond the interface. The guest wasn't tried on the sites of the SiC or inside that, where it may lie lower. An optimiser of ours then relaxed on r²SCAN's forces the forms that might be lowest, and the forms and saddles of the lowest routes, aiming at 0.03 eV/Å, on 4 k-points and with a Gaussian smearing of 0.25 eV. Those runs had no spin. Hops in which atoms pass from site to site in a ring round the cell, or that take an antisite about half its width from the rest of the defect, were left out. Each relaxed hop was traced from end to end, in steps that move no atom by more than about 1 Å, so a short one may have no points but its ends and its top. No frequencies were calculated. Each energy is a single point on 20 k-points, with a search for lower electronic states, extrapolated from a smearing of 0.15 eV. There the program solves a few k-points and interpolates to the rest, and the search's trials take a coarser mesh. The other methods are such single points on r²SCAN's deciding structures, on 20 k-points, scaled to their own volume of Al3Sc: PBEsol (390 eV, lengths × 0.9961) and RPBE (390 eV, lengths × 1.0128). Lengths, charges and moments are r²SCAN's. A route is a chain of hops that carries C on without end, at least partly along the named direction, and its migration barrier is its highest point over that defect's lowest form. Each migration barrier counts from the lowest state in its own cell, so where the interface binds the mover it can have a higher one than the crystal and still carry more.", "known_errors": "In random cases without a gap, a second search, twice as hard and on another potential, changed the easiest direction's value by 0.03 eV on average (2% of the mean value), and by over 0.1 eV in 4 of 32, and the other direction's by 0.02 eV on average (1% of the mean value), and by over 0.1 eV in 3 of 32. In tests, mostly of metals' grain boundaries, a new search in a cell of about twice the area changed the easiest direction's value by 0.15 eV on average (8% of the mean value), and by over 0.1 eV in 7 of 12, and the other direction's by 0.13 eV on average (6% of the mean value), and by over 0.1 eV in 3 of 11. One ordered boundary or interface at 0 K isn't a real one, which is more disordered and has many routes.", "lab_check": "This sort missed its lab check, of activation energies along wires' interfaces. Differences between liners or caps were off by 0.39 eV, or 128% of their measured size. Real liners and caps are often amorphous, and ours are crystals.", "clean_interface": {"method": "r²SCAN", "surface_cells_of_wire_and_partner": [4, 13], "angle_between_their_shortest_lattice_vectors_deg": 13.9, "wire_strain_percent": 0, "partner_principal_strains_percent": [4.1, 4.1], "wire_thickness_A": 14.0, "partner_thickness_A": 10.4, "wire_atoms_in_a_full_layer": 16, "wire_atoms_added_at_the_interface": 0, "wires_outer_layers": [{"atoms": 16, "spacing_from_the_partners_first_layer_A": 2.46}], "pairs_across_the_interface": {"Al-C": {"shortest_A": 3.12}, "Al-Si": {"shortest_A": 2.53, "within_2.78_A": {"pairs_per_nm2": 7.8, "mean_A": 2.61}}, "Sc-C": {"shortest_A": 3.06}, "Sc-Si": {"shortest_A": 2.69, "within_3.37_A": {"pairs_per_nm2": 6.1, "mean_A": 2.88}}}, "work_of_separation_J_m2": 2.43, "work_of_parting_one_layer_within_the_wire_J_m2": 2.27, "found_by": "learned potentials' searches over translations and the number of the wire's formula units, with the lowest forms relaxed in r²SCAN. The orientation and termination were chosen, and the interface was kept sharp."}, "in_the_perfect_crystal": [{"defect": "C as an interstitial", "searched": {"PET-MAD": {"starts": 29, "forms": 3, "paths": 36}, "r²SCAN": {"forms": 3, "paths": 3}}, "forms": [{"form": "A", "C": {"neighbours_A": {"Al": [2.03, 2.03, 2.03, 2.03], "Sc": [2.17, 2.17]}, "next_atom_beyond_those_A": 3.58, "Voronoi_volume_A3": 8.9, "Bader_charge_e": -3.26}, "over_the_lowest_form_eV": {"r²SCAN": 0.0}}, {"form": "B", "C": {"neighbours_A": {"Al": [1.88, 1.88, 2.11, 2.12]}, "next_atom_beyond_those_A": 2.43, "Voronoi_volume_A3": 9.7, "Bader_charge_e": -3.13}, "over_the_lowest_form_eV": {"r²SCAN": 1.51}}], "main_hops": [{"hop": 1, "between_forms": ["B", "B"], "atoms_that_move_A": [["C", 1.8]], "C_at_the_top": {"neighbours_A": {"Al": [1.91, 2.13, 2.17, 2.17, 2.21]}, "next_atom_beyond_those_A": 2.99, "Voronoi_volume_A3": 10.8}, "top_over_its_two_ends_eV": {"r²SCAN": [0.3, 0.3]}, "top_over_the_lowest_form_eV": {"r²SCAN": 1.81}}, {"hop": 2, "between_forms": ["A", "B"], "atoms_that_move_A": [["C", 1.61]], "C_at_the_top": {"neighbours_A": {"Al": [1.87, 1.87, 2.37], "Sc": [2.14, 2.33]}, "next_atom_beyond_those_A": 2.91, "Voronoi_volume_A3": 10.5, "Bader_charge_e": -2.75}, "top_over_its_two_ends_eV": {"r²SCAN": [1.98, 0.47]}, "top_over_the_lowest_form_eV": {"r²SCAN": 1.98}}], "lowest_route_in_any_direction": {"hops_in_a_repeat": 3, "repeat_A": 4.09, "highest_hop": 2, "migration_barrier_eV": {"r²SCAN": 1.98, "PBEsol": 1.91, "RPBE": 1.75}}}], "at_the_interface": [{"defect": "C as an interstitial", "searched": {"PET-MAD": {"starts": 151, "forms": 47, "paths": 614}, "r²SCAN": {"forms": 10, "paths": 7, "further_tops_looked_at": 25}}, "forms": [{"form": "A", "C": {"height_A": -0.51, "neighbours_A": {"Si": [1.82], "Al": [1.89, 1.98, 2.12]}, "next_atom_beyond_those_A": 2.86, "Voronoi_volume_A3": 11.2, "Bader_charge_e": -2.94}, "over_the_lowest_form_eV": {"r²SCAN": 0.0}}, {"form": "B", "C": {"height_A": -0.45, "neighbours_A": {"Si": [1.79], "Al": [1.88, 1.93], "Sc": [2.09]}, "next_atom_beyond_those_A": 2.85, "Voronoi_volume_A3": 10.9, "Bader_charge_e": -2.78}, "over_the_lowest_form_eV": {"r²SCAN": 0.09}}, {"form": "C", "C": {"height_A": -2.34, "neighbours_A": {"Al": [2.02, 2.02, 2.03, 2.04], "Sc": [2.21, 2.23]}, "next_atom_beyond_those_A": 3.48, "Voronoi_volume_A3": 9.1, "Bader_charge_e": -3.26}, "over_the_lowest_form_eV": {"r²SCAN": 0.12}}, {"form": "D", "C": {"height_A": -2.42, "neighbours_A": {"Al": [2.03, 2.03, 2.05, 2.06], "Sc": [2.12, 2.18]}, "next_atom_beyond_those_A": 3.52, "Voronoi_volume_A3": 9.0, "Bader_charge_e": -3.19}, "over_the_lowest_form_eV": {"r²SCAN": 0.36}}, {"form": "E", "C": {"height_A": -2.34, "neighbours_A": {"Al": [1.9, 1.94, 2.09, 2.13], "Sc": [2.3, 2.46]}, "next_atom_beyond_those_A": 3.17, "Voronoi_volume_A3": 9.7}, "over_the_lowest_form_eV": {"r²SCAN": 1.0}}, {"form": "F", "C": {"height_A": -2.29, "neighbours_A": {"Al": [1.93, 1.94, 2.1, 2.1], "Sc": [2.39, 2.46]}, "next_atom_beyond_those_A": 3.16, "Voronoi_volume_A3": 9.9, "Bader_charge_e": -3.1}, "over_the_lowest_form_eV": {"r²SCAN": 1.34}}, {"form": "G", "C": {"height_A": -2.23, "neighbours_A": {"Al": [1.91, 1.97, 2.12, 2.16], "Sc": [2.44, 2.47]}, "next_atom_beyond_those_A": 3.16, "Voronoi_volume_A3": 10.3, "Bader_charge_e": -3.05}, "atoms_between_sites": ["Al", "C"], "host_atoms_well_off_their_sites": 1, "over_the_lowest_form_eV": {"r²SCAN": 1.37}}, {"form": "H", "C": {"height_A": -2.34, "neighbours_A": {"Al": [1.91, 1.92, 2.15, 2.15], "Sc": [2.25]}, "next_atom_beyond_those_A": 2.7, "Voronoi_volume_A3": 10.0, "Bader_charge_e": -3.05}, "over_the_lowest_form_eV": {"r²SCAN": 1.78}}], "main_hops": [{"hop": 1, "between_forms": ["E", "C"], "atoms_that_move_A": [["C", 2.4]], "C_at_the_top": {"height_A": -2.04, "neighbours_A": {"Al": [1.91, 1.93, 2.17], "Sc": [2.16]}, "next_atom_beyond_those_A": 2.57, "Voronoi_volume_A3": 11.1, "Bader_charge_e": -2.77}, "top_over_its_two_ends_eV": {"r²SCAN": [0.66, 1.53]}, "top_over_the_lowest_form_eV": {"r²SCAN": 1.66}}, {"hop": 2, "between_forms": ["G", "F"], "atoms_that_move_A": [["C", 1.67], ["Al", 1.3], ["Al", 1.04]], "C_at_the_top": {"height_A": -1.66, "neighbours_A": {"Al": [1.93, 1.97, 2.06, 2.11], "Sc": [2.21]}, "next_atom_beyond_those_A": 3.06, "Voronoi_volume_A3": 10.5, "Bader_charge_e": -2.92}, "top_over_its_two_ends_eV": {"r²SCAN": [0.4, 0.43]}, "top_over_the_lowest_form_eV": {"r²SCAN": 1.78}}, {"hop": 3, "between_forms": ["E", "H"], "atoms_that_move_A": [["C", 1.27], ["Al", 0.9]], "C_at_the_top": {"height_A": -2.35, "neighbours_A": {"Al": [1.92, 1.95, 2.09, 2.24], "Sc": [2.25]}, "next_atom_beyond_those_A": 2.77, "Voronoi_volume_A3": 10.3, "Bader_charge_e": -2.98}, "top_over_its_two_ends_eV": {"r²SCAN": [0.79, 0.01]}, "top_over_the_lowest_form_eV": {"r²SCAN": 1.79}}, {"hop": 4, "between_forms": ["H", "D"], "atoms_that_move_A": [["C", 1.63]], "C_at_the_top": {"height_A": -2.5, "neighbours_A": {"Al": [1.88, 1.93, 2.29], "Sc": [2.17, 2.22]}, "next_atom_beyond_those_A": 2.89, "Voronoi_volume_A3": 10.7, "Bader_charge_e": -2.75}, "top_over_its_two_ends_eV": {"r²SCAN": [0.2, 1.63]}, "top_over_the_lowest_form_eV": {"r²SCAN": 1.98}}], "lowest_route_along_[10-1]": {"hops_in_a_repeat": 8, "repeat_A": {"[10-1]": 5.78, "[-12-1]": 10.01}, "highest_hop": 4, "migration_barrier_eV": {"r²SCAN": 1.98, "PBEsol": 1.7, "RPBE": 1.7}}, "lowest_route_along_[-12-1]": {"hops_in_a_repeat": 8, "repeat_A": {"[10-1]": 5.78, "[-12-1]": 10.01}, "highest_hop": 4, "migration_barrier_eV": {"r²SCAN": 1.98, "PBEsol": 1.7, "RPBE": 1.7}}}], "result": {"in the perfect crystal": {"migration_barrier_eV": {"r²SCAN": 1.98, "PBEsol": 1.91, "RPBE": 1.75}}, "along [10-1]": {"migration_barrier_eV": {"r²SCAN": 1.98, "PBEsol": 1.7, "RPBE": 1.7}}, "along [-12-1]": {"migration_barrier_eV": {"r²SCAN": 1.98, "PBEsol": 1.7, "RPBE": 1.7}}, "segregation_energy_eV_negative_if_bound": {"r²SCAN": -0.77, "PBEsol": -0.47, "RPBE": -0.6}, "easiest_top_over_the_lowest_state_in_the_perfect_crystal_eV": {"r²SCAN": 1.22, "PBEsol": 1.22, "RPBE": 1.1}, "easiest_direction_less_the_perfect_crystal_eV": {"r²SCAN": 0.01, "PBEsol": -0.21, "RPBE": -0.05}, "agreement": "In PBEsol the migration barrier is lower along the interface. In r²SCAN and RPBE the difference is within 0.05 eV of zero. They span 0.22 eV, or 105% of the largest.", "with_the_segregation_energy_counted": {"about": "That difference plus the segregation energy is the change in the activation energy of the flux that this defect carries, while it's dilute and in equilibrium with the perfect crystal. A strongly bound one soon fills its sites, and then gains less. Another defect may carry more.", "easiest_direction_less_the_perfect_crystal_eV": {"r²SCAN": -0.76, "PBEsol": -0.69, "RPBE": -0.66}, "agreement": "The methods agree on the sign. In r²SCAN, PBEsol and RPBE that flux has a lower activation energy along the interface. They span 0.10 eV, or 13% of the largest."}, "log10_rates": {"about": "The common logarithm of (kT/h) exp(−E/kT), per second, with that migration barrier as E. The prefactor is assumed, and entropies and correlation are left out, so it may be off by a few powers of ten. It's for a defect that is already there.", "at_100_C": {"easiest direction": {"r²SCAN": -13.9, "PBEsol": -10.1, "RPBE": -10.1, "spread": 3.8}, "perfect crystal": {"r²SCAN": -13.9, "PBEsol": -12.9, "RPBE": -10.7, "spread": 3.2}}, "at_400_C": {"easiest direction": {"r²SCAN": -1.7, "PBEsol": 0.4, "RPBE": 0.4, "spread": 2.1}, "perfect crystal": {"r²SCAN": -1.7, "PBEsol": -1.2, "RPBE": 0.0, "spread": 1.7}}}}, "structures": {"of": "C as an interstitial, at the interface, relaxed in r²SCAN", "cell_A": [[11.5584, 0.0, 0.0], [-5.7792, 10.0099, 0.0], [-5.7792, 3.3366, 24.418]], "interface_at_z_A": 12.21, "symbols": "Sc Al Al Al Sc Al Al Al Sc Al Al Al Sc Al Al Al Si Si Si Si Si Si Si Si Si Si Si Si Si C C C C C C C C C C C C C Sc Al Al Al Sc Al Al Al Sc Al Al Al Sc Al Al Al Sc Al Al Al Sc Al Al Al Sc Al Al Al Sc Al Al Al Sc Al Al Al Sc Al Al Al Sc Al Al Al Sc Al Al Al Sc Al Al Al Sc Al Al Al Sc Al Al Al Sc Al Al Al Al Al Al Al Al Al Al Al Al Al Al Al Sc Sc Sc Sc Si Si Si Si Si Si Si Si Si Si Si Si Si C C C C C C C C C C C C C Si Si Si Si Si Si Si Si Si Si Si Si Si C C C C C C C C C C C C C Si Si Si Si Si Si Si Si Si Si Si Si Si C C C C C C C C C C C C C C", "lowest_form_A": [[-5.18, 3.93, 23.54], [-3.39, 6.32, 23.55], [-2.06, 3.92, 23.54], [-6.55, 6.26, 23.64], [-7.92, 8.92, 23.54], [-6.66, 11.36, 23.54], [-5.06, 8.69, 23.52], [-9.47, 11.63, 23.54], [0.69, 4.05, 23.54], [2.31, 6.57, 23.64], [3.39, 4.07, 23.64], [-0.54, 6.64, 23.52], [-2.21, 8.97, 23.66], [-1.02, 11.58, 23.52], [0.68, 9.27, 23.55], [-3.91, 11.32, 23.55], [-7.99, 12.31, 20.99], [-5.74, 10.02, 20.95], [0.93, 3.04, 20.95], [-3.55, 7.73, 20.94], [-2.61, 10.75, 20.94], [4.05, 3.82, 20.98], [-1.35, 5.39, 20.95], [-0.47, 8.43, 20.94], [0.47, 11.5, 20.95], [-4.42, 4.65, 20.95], [1.76, 6.13, 20.98], [2.64, 9.21, 20.95], [-6.66, 6.95, 20.98], [-0.91, 3.6, 21.64], [-4.39, 11.3, 21.52], [2.26, 4.31, 21.63], [-2.21, 8.97, 21.46], [-1.26, 12.03, 21.52], [-6.19, 5.16, 21.63], [-0.03, 6.62, 21.52], [0.9, 9.69, 21.52], [-9.76, 12.78, 21.64], [-3.14, 5.92, 21.52], [3.08, 7.43, 21.63], [-7.51, 10.53, 21.64], [-5.33, 8.26, 21.52], [-2.24, 8.94, 1.49], [5.01, 1.46, 1.45], [0.59, 8.95, 1.46], [2.12, 1.39, 1.45], [0.7, 3.86, 1.46], [2.06, 6.4, 1.51], [3.59, 3.94, 1.52], [-0.79, 6.41, 1.45], [3.44, 8.94, 1.45], [-0.78, 1.4, 1.51], [-5.16, 8.95, 1.44], [7.82, 1.44, 1.52], [6.48, 4.02, 1.47], [-3.65, 6.48, 1.45], [-2.21, 3.98, 1.52], [4.96, 6.48, 1.52], [0.6, 7.24, 3.82], [2.04, 9.76, 3.82], [3.49, 7.24, 3.84], [-0.82, 9.76, 3.84], [3.52, 2.24, 3.82], [4.96, 4.76, 3.86], [6.4, 2.26, 3.85], [2.07, 4.74, 3.86], [6.41, 7.26, 3.8], [-3.72, 9.76, 3.84], [-2.27, 7.24, 3.85], [4.94, 9.75, 3.83], [9.29, 2.25, 3.81], [-0.82, 4.74, 3.86], [0.63, 2.24, 3.84], [7.86, 4.76, 3.84], [3.47, 5.56, 6.25], [4.94, 8.06, 6.16], [6.36, 5.56, 6.21], [2.02, 8.04, 6.17], [0.58, 10.54, 6.22], [7.8, 3.06, 6.18], [3.48, 10.57, 6.14], [4.92, 3.05, 6.22], [-2.32, 5.57, 6.24], [-0.87, 8.05, 6.22], [0.58, 5.55, 6.23], [-3.75, 8.07, 6.2], [-5.16, 10.58, 6.18], [2.04, 3.07, 6.22], [-2.29, 10.57, 6.22], [-0.86, 3.07, 6.18], [6.32, 3.83, 8.58], [-3.8, 6.37, 8.63], [-2.36, 3.88, 8.53], [4.9, 6.37, 8.59], [3.45, 8.85, 8.42], [-0.89, 1.36, 8.45], [-5.22, 8.88, 8.47], [7.78, 1.33, 8.5], [0.52, 3.85, 8.62], [1.99, 6.35, 8.63], [3.45, 3.88, 8.63], [-0.91, 6.36, 8.64], [-2.35, 8.89, 8.59], [4.91, 1.34, 8.6], [0.56, 8.81, 8.62], [2.05, 1.41, 8.64], [-1.04, 4.63, 10.97], [0.61, 2.15, 11.1], [-3.87, 4.64, 10.99], [-3.64, 9.87, 11.0], [-2.45, 7.21, 10.96], [-6.92, 9.6, 10.62], [4.87, 4.76, 10.97], [6.44, 2.05, 10.92], [2.02, 4.7, 10.98], [2.03, 9.57, 10.97], [3.43, 7.14, 10.95], [-0.79, 9.62, 10.96], [-2.32, 2.13, 10.72], [-5.25, 7.39, 10.95], [3.63, 2.24, 11.02], [0.46, 7.05, 11.1], [-3.46, 7.68, 13.43], [-1.25, 5.39, 13.44], [-0.41, 8.59, 13.42], [0.95, 3.06, 13.48], [1.87, 6.16, 13.43], [2.71, 9.29, 13.43], [-2.67, 10.78, 13.46], [4.06, 3.89, 13.44], [4.92, 6.94, 13.44], [-5.7, 10.05, 13.5], [0.51, 11.62, 13.45], [-4.36, 4.64, 13.46], [-2.16, 2.35, 13.42], [-2.18, 9.0, 14.07], [0.07, 6.73, 13.97], [0.93, 9.82, 14.07], [2.28, 4.38, 14.07], [3.16, 7.47, 14.06], [-7.49, 10.53, 14.08], [4.47, 2.08, 14.02], [5.39, 5.16, 14.07], [-5.27, 8.22, 14.03], [-4.39, 11.3, 14.16], [7.61, 2.86, 14.11], [-3.02, 5.91, 14.08], [-0.81, 3.62, 14.11], [-3.05, 5.9, 15.96], [-0.84, 3.61, 15.98], [0.06, 6.71, 15.92], [-4.4, 11.31, 16.01], [2.27, 4.38, 15.97], [3.16, 7.46, 15.96], [-2.18, 8.99, 15.96], [-1.31, 12.08, 15.95], [5.38, 5.14, 15.97], [-5.28, 8.2, 15.95], [0.94, 9.79, 15.96], [-3.96, 2.84, 15.97], [-7.51, 10.54, 15.96], [-1.73, 7.2, 16.54], [0.49, 4.91, 16.56], [1.38, 7.98, 16.55], [2.71, 2.59, 16.58], [3.6, 5.66, 16.57], [-7.06, 8.73, 16.56], [-0.85, 10.28, 16.55], [5.81, 3.34, 16.57], [-4.84, 6.41, 16.56], [-3.96, 9.5, 16.57], [2.27, 11.05, 16.57], [-2.63, 4.11, 16.58], [-6.19, 11.83, 16.59], [-2.64, 4.1, 18.46], [-6.2, 11.82, 18.47], [0.47, 4.9, 18.46], [-3.97, 9.5, 18.45], [2.71, 2.58, 18.47], [3.59, 5.65, 18.47], [-1.75, 7.19, 18.44], [-0.86, 10.26, 18.44], [5.8, 3.32, 18.46], [-4.86, 6.42, 18.46], [1.36, 7.96, 18.45], [2.26, 11.04, 18.46], [-7.07, 8.73, 18.46], [-1.32, 5.38, 19.05], [0.91, 3.1, 19.07], [1.81, 6.16, 19.08], [-2.63, 10.79, 19.04], [4.04, 3.86, 19.09], [-6.64, 6.93, 19.08], [-0.41, 8.46, 19.03], [0.49, 11.53, 19.05], [-4.43, 4.6, 19.07], [-3.54, 7.7, 19.04], [2.72, 9.24, 19.06], [-7.98, 12.32, 19.09], [-5.75, 10.03, 19.06], [-5.47, 10.15, 11.7]], "top_of_the_easiest_route_A": [[-5.18, 3.93, 23.54], [-3.39, 6.32, 23.55], [-2.06, 3.92, 23.54], [-6.55, 6.26, 23.64], [-7.92, 8.92, 23.54], [-6.66, 11.36, 23.54], [-5.06, 8.69, 23.52], [-9.47, 11.63, 23.54], [0.69, 4.05, 23.54], [2.31, 6.57, 23.64], [3.39, 4.07, 23.64], [-0.54, 6.64, 23.52], [-2.21, 8.97, 23.66], [-1.02, 11.58, 23.52], [0.68, 9.27, 23.55], [-3.91, 11.32, 23.55], [-7.99, 12.31, 20.99], [-5.74, 10.02, 20.95], [0.93, 3.04, 20.95], [-3.55, 7.73, 20.94], [-2.61, 10.75, 20.94], [4.05, 3.82, 20.98], [-1.35, 5.39, 20.95], [-0.47, 8.43, 20.94], [0.47, 11.5, 20.95], [-4.42, 4.65, 20.95], [1.76, 6.13, 20.98], [2.64, 9.21, 20.95], [-6.66, 6.95, 20.98], [-0.91, 3.6, 21.64], [-4.39, 11.3, 21.52], [2.26, 4.31, 21.63], [-2.21, 8.97, 21.46], [-1.26, 12.03, 21.52], [-6.19, 5.16, 21.63], [-0.03, 6.62, 21.52], [0.9, 9.69, 21.52], [-9.76, 12.78, 21.64], [-3.14, 5.92, 21.52], [3.08, 7.43, 21.63], [-7.51, 10.53, 21.64], [-5.33, 8.26, 21.52], [-2.18, 8.96, 1.49], [5.06, 1.47, 1.44], [0.65, 8.97, 1.46], [2.17, 1.4, 1.45], [0.75, 3.87, 1.45], [2.13, 6.41, 1.52], [3.65, 3.96, 1.51], [-0.73, 6.43, 1.44], [3.5, 8.96, 1.46], [-0.72, 1.4, 1.51], [-5.11, 8.97, 1.44], [7.88, 1.46, 1.51], [6.53, 4.03, 1.46], [-3.6, 6.5, 1.45], [-2.15, 4.0, 1.51], [5.01, 6.5, 1.51], [0.71, 7.27, 3.81], [2.16, 9.78, 3.84], [3.6, 7.28, 3.86], [-0.71, 9.78, 3.84], [3.63, 2.26, 3.8], [5.07, 4.79, 3.85], [6.5, 2.28, 3.83], [2.19, 4.77, 3.85], [6.52, 7.3, 3.81], [-3.6, 9.78, 3.84], [-2.16, 7.28, 3.83], [5.06, 9.78, 3.84], [9.4, 2.27, 3.79], [-0.71, 4.77, 3.83], [0.75, 2.25, 3.81], [7.96, 4.8, 3.82], [3.64, 5.61, 6.26], [5.1, 8.11, 6.21], [6.52, 5.61, 6.2], [2.2, 8.1, 6.2], [0.75, 10.59, 6.23], [7.93, 3.1, 6.11], [3.65, 10.6, 6.16], [5.08, 3.1, 6.21], [-2.16, 5.64, 6.18], [-0.68, 8.1, 6.21], [0.74, 5.62, 6.22], [-3.57, 8.12, 6.21], [-4.99, 10.61, 6.2], [2.22, 3.11, 6.16], [-2.12, 10.61, 6.21], [-0.69, 3.1, 6.13], [6.54, 3.9, 8.55], [-3.58, 6.42, 8.62], [-2.22, 3.83, 8.3], [5.13, 6.46, 8.62], [3.71, 8.95, 8.57], [-0.61, 1.38, 8.47], [-4.96, 8.96, 8.59], [8.02, 1.42, 8.51], [0.81, 3.92, 8.49], [2.2, 6.46, 8.61], [3.7, 3.94, 8.61], [-0.72, 6.26, 8.77], [-2.08, 8.91, 8.57], [5.14, 1.42, 8.61], [0.8, 8.94, 8.61], [2.29, 1.45, 8.6], [-0.53, 5.08, 11.31], [0.91, 2.39, 10.98], [-3.75, 4.79, 11.04], [-3.47, 9.9, 10.94], [-2.16, 7.32, 11.01], [-6.32, 9.98, 10.92], [5.09, 4.81, 10.95], [6.69, 2.21, 10.94], [2.31, 4.92, 10.98], [2.41, 9.87, 10.97], [3.77, 7.28, 10.95], [-0.6, 9.76, 10.94], [-2.01, 2.49, 10.67], [-5.0, 7.4, 11.0], [3.81, 2.3, 11.03], [0.9, 7.42, 11.0], [-3.5, 7.66, 13.44], [-1.36, 5.36, 13.57], [-0.46, 8.53, 13.43], [0.81, 3.07, 13.46], [1.76, 6.16, 13.45], [2.62, 9.27, 13.45], [-2.75, 10.74, 13.42], [3.97, 3.89, 13.43], [4.86, 6.93, 13.43], [-5.84, 9.99, 13.44], [0.43, 11.6, 13.44], [-4.43, 4.63, 13.46], [-2.25, 2.32, 13.4], [-2.23, 8.99, 14.06], [-0.02, 6.7, 14.07], [0.86, 9.8, 14.08], [2.19, 4.36, 14.05], [3.09, 7.45, 14.07], [-7.59, 10.51, 14.09], [4.39, 2.06, 13.98], [5.31, 5.14, 14.06], [-5.33, 8.19, 14.01], [-4.5, 11.27, 14.06], [7.53, 2.84, 14.1], [-3.11, 5.9, 14.13], [-0.91, 3.58, 14.16], [-3.12, 5.89, 16.0], [-0.91, 3.58, 16.01], [-0.0, 6.69, 15.97], [-4.48, 11.28, 15.96], [2.2, 4.37, 15.96], [3.11, 7.45, 15.97], [-2.23, 8.98, 15.96], [-1.37, 12.06, 15.93], [5.31, 5.13, 15.96], [-5.34, 8.19, 15.94], [0.88, 9.77, 15.96], [-4.01, 2.82, 15.97], [-7.57, 10.52, 15.97], [-1.78, 7.19, 16.57], [0.44, 4.89, 16.58], [1.34, 7.97, 16.57], [2.64, 2.57, 16.55], [3.54, 5.64, 16.57], [-7.11, 8.72, 16.56], [-0.9, 10.28, 16.55], [5.75, 3.33, 16.56], [-4.91, 6.4, 16.57], [-4.01, 9.49, 16.55], [2.22, 11.04, 16.58], [-2.69, 4.1, 16.6], [-6.24, 11.8, 16.59], [-2.68, 4.09, 18.47], [-6.23, 11.8, 18.47], [0.44, 4.88, 18.47], [-4.0, 9.49, 18.44], [2.67, 2.56, 18.45], [3.55, 5.64, 18.47], [-1.78, 7.18, 18.45], [-0.89, 10.26, 18.44], [5.77, 3.31, 18.46], [-4.9, 6.41, 18.46], [1.34, 7.95, 18.46], [2.23, 11.03, 18.46], [-7.1, 8.72, 18.46], [-1.35, 5.38, 19.06], [0.88, 3.09, 19.07], [1.78, 6.15, 19.08], [-2.66, 10.78, 19.03], [4.0, 3.84, 19.08], [-6.68, 6.92, 19.08], [-0.44, 8.46, 19.04], [0.46, 11.53, 19.05], [-4.46, 4.59, 19.07], [-3.57, 7.69, 19.04], [2.69, 9.23, 19.07], [-8.0, 12.31, 19.09], [-5.77, 10.02, 19.06], [-0.96, 4.19, 9.71]]}, "run_times": ["search for forms and paths on the learned potential PET-MAD (201 atoms): 11,129 s on 16 vCPUs (AMD EPYC).", "r²SCAN relaxations of forms, paths and saddles in the DFT code, 27 runs (109 to 201 atoms): 89 to 1,086 s each on 8 vCPUs (AMD EPYC, AMD EPYC 9755, Intel Xeon).", "search for forms and paths on the learned potential PET-MAD, 15 runs (109 to 201 atoms): 3 to 1,370 s each on 8 vCPUs (AMD EPYC, Intel Xeon).", "r²SCAN single point, with a search for lower electronic states, in the DFT code, 12 runs (201 atoms): 33 to 46 s each on one H100.", "PBEsol stresses of the perfect crystal, for its lattice, in the DFT code (4 atoms): 5 s on 16 vCPUs (AMD EPYC).", "PBEsol single point, with a search for lower electronic states, in the DFT code, 2 runs (201 atoms): 22 to 24 s each on one H100.", "RPBE stresses of the perfect crystal, for its lattice, in the DFT code (4 atoms): 5 s on 16 vCPUs (AMD EPYC).", "RPBE single point, with a search for lower electronic states, in the DFT code, 2 runs (201 atoms): 22 to 28 s each on one H100.", "r²SCAN single point, with a search for lower electronic states, in the DFT code (200 atoms): 32 s on one H200.", "PBEsol single point, with a search for lower electronic states, in the DFT code (200 atoms): 20 s on one H200.", "RPBE single point, with a search for lower electronic states, in the DFT code (200 atoms): 20 s on one H200.", "r²SCAN single point, with a search for lower electronic states, in the DFT code, 5 runs (108 to 109 atoms): 319 to 663 s each on 8 vCPUs (AMD EPYC, Intel Xeon).", "PBEsol single point, with a search for lower electronic states, in the DFT code, 3 runs (108 to 109 atoms): 110 to 201 s each on 8 vCPUs (AMD EPYC, Intel Xeon).", "RPBE single point, with a search for lower electronic states, in the DFT code, 3 runs (108 to 109 atoms): 113 to 221 s each on 8 vCPUs (AMD EPYC, Intel Xeon)."]}